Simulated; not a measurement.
{"film": "amorphous In–Ta oxide (In:Ta = 5:1)", "atoms_in_a_cell": {"In": 50, "Ta": 10, "O": 100}, "method": "Plane-wave PAW calculations in our DFT code, on periodic amorphous cells of 52 to 72 metal atoms, which a learned potential quenched and r²SCAN relaxed. The other methods are single points there, and the nuclei are at rest. DD-PBE0 has 1/ε∞ of exact exchange, and HISS is a double range-separated hybrid. DD-RSH-CAM has Thomas and Fermi's range here, counting any filled outer d shells, which isn't fitted to ε(q) as the published method's is. In the gaps that share is 0.243 and that range 1.26 Å⁻¹, while for ε∞ DD-PBE0's share is 1.11 over r²SCAN's ε∞ of the cell. The structures are from the one k-point (¼, ¼, ¼), and the levels and masses from a 2×2×2 mesh that includes Γ. Permittivities are by perturbation theory, with the field on a shifted 2×2×2 mesh in r²SCAN, and at that one k-point in DD-PBE0, which lowered a hybrid's ε∞ by 1% in a cell of InGaZnO₄. The middle of the smooth cutoff is at 540 eV, or 510 in the hybrids and 570 in TASK, and the ageing's trials were at 330.", "film's_making": "The film is modelled by 6 cubic and periodic cells of 160 atoms, with no surface and no hydrogen of their own. They're fully oxidised (In at +3, Ta at +5), so no cation dopes them, and they have no carriers. A learned potential cooled each from a melt, at 30 K/ps from 1,900 to 700 K, at no pressure. Its cations began mixed at random, and cells so small can't show whether they would separate. r²SCAN relaxed the cells to zero pressure, though a cube keeps a shear stress, mostly of 1 to 2 GPa, and aged them: it put a vacancy (neutral, and +2) or a proton at each O, or a hydride beside each metal atom, relaxed, undid that and relaxed again, and kept forms that were over 0.04 eV lower with no O–O or metal–metal bond. A wider search can still find lower ones. A sputtered or ALD film isn't made so, and its structure may differ.", "definitions": "The gap is from the highest filled level to the lowest empty one. The former is a localised tail state, so it isn't a Tauc gap. An edge's zero is the electrostatic potential within 0.5 Å of the O nuclei, less the free atom's, as a mean. It depends on the PAW datasets, so only changes between films in one method mean anything. Those aren't band offsets, since the zero moves with O's neighbours, as a core level does. The mass is the mean of three at the conduction band's minimum, with no carriers. The ions' part is harmonic and at fixed strain, and one soft mode can raise it greatly, so a film's is its cells' median. A metal atom is bonded to each O within 2.65 Å for In and 2.6 Å for Ta. The number of atoms that a state is spread over is the inverse of the sum of their shares' squares. Bragg strength is the mean of the three largest |⟨exp(ik·r)⟩|², and crystal-like atoms are counted by Steinhardt's q₆, each for the more ordered of the cations and the anions. A cell that passed 0.35 or 25% was dropped.", "known_errors": "The following tests are of the same methods in amorphous In–Ga–Zn oxides, and not in this film. In one cell of InGaZnO₄, Γ alone gave gaps within 0.05 eV (1.1%) of this mesh's in r²SCAN, TASK, HSE06, PBE0, DD-RSH-CAM and G₀W₀, and finer meshes raised r²SCAN's ε∞ by 0.4%. G₀W₀'s gap there, at Γ, was 21% wider from HSE06 than from r²SCAN. Before any ageing, eight cells of InGaZnO₄ that were three times as large had mean gaps at Γ 11 ± 4% narrower in r²SCAN and 7 ± 2% in HSE06 than eight of 168 atoms (with standard errors). So the gap isn't converged in size, probably since a larger cell holds a deeper tail state. In r²SCAN those cells were 1.3 ± 0.8% denser, and their mean bonds 0.1 to 0.2% longer. For ten cells drawn at random across the films, r²SCAN in VASP (at 600 eV, with its own PAW datasets) gave gaps at Γ 1.2 to 2.7% narrower than our DFT code's, and pressures of 0.8 to 1.1 GPa, which our DFT code's stiffnesses turn into 0.8 to 1.2% more volume. With harder datasets, at 750 eV and Γ alone, one of them had −0.6 GPa.", "lab_check": "Measured amorphous oxides with Sn, Si or Mg were compared with the nearest of our films, or with a mean of two. Films with W, Al, Hf or any other added cation weren't checked, nor were any masses, edges or permittivities. Four densities, of In–Si and In–Sn oxides, were 7.2% off in r²SCAN (root mean square), and their changes by 60% of the measured ones, which misses our bars of 5 and 50%. In–Si's three were 5 to 9% too high and In–Sn's 4% too low, but they were measured in different ways. With no bar set, ours were 16 and 21% denser than an ALD Sn–Zn oxide and SnO₂ from solution. The peaks of nine In–O, Sn–O and Zn–O bond lengths were 0.8% off (root mean square), within our bar of 2%. Against six measured gaps of oxides with Sn or Mg, HSE06's were 17 to 45% too narrow (31% on average), which misses our bar of 15%, r²SCAN's 63% and TASK's 36%, while DD-RSH-CAM's were on average 18% too wide. HISS's and DD-PBE0's were 12 and 15% off, either way (root mean squares). No method gave the changes from film to film better than guessing none, though the papers' ways of reading a gap differ by about as much as their films do. A measured gap is an extrapolated onset, which leaves out the tail states that set these.", "cell": 1, "structure_in_r²SCAN": {"cube's_side_Å": 12.7856, "positions_Å": ["In 11.616 3.791 7.749", "In 6.394 5.239 8.261", "In 11.662 3.422 4.534", "In 9.781 6.247 6.825", "In 2.758 8.656 7.360", "In 2.897 1.413 9.678", "In 9.585 11.625 3.225", "In 1.761 11.603 11.708", "In 8.447 0.119 8.603", "In 4.567 3.739 11.097", "In 12.537 10.112 8.107", "In 10.066 7.654 3.763", "In 8.844 8.692 8.896", "In 6.424 10.554 7.991", "In 2.550 3.458 3.038", "In 11.797 7.082 9.405", "In 11.064 2.963 0.838", "In 9.226 9.685 0.651", "In 1.963 3.136 6.562", "In 1.514 5.523 12.616", "In 9.533 9.834 6.100", "In 12.426 10.425 4.528", "In 1.745 8.155 10.426", "In 2.201 8.836 3.717", "In 10.632 0.160 6.362", "In 4.048 0.578 4.638", "In 5.168 7.875 9.647", "In 7.248 6.696 11.989", "In 4.853 1.834 1.491", "In 0.302 8.639 0.374", "In 5.281 1.728 7.698", "In 7.327 0.233 5.385", "In 11.230 10.032 11.045", "In 5.905 0.483 11.096", "In 0.369 0.741 4.059", "In 6.440 11.513 1.992", "In 12.100 12.176 1.088", "In 2.697 5.460 8.758", "In 7.511 3.200 0.006", "In 0.183 6.986 6.220", "In 1.395 1.942 12.725", "In 3.933 11.063 9.716", "In 0.388 3.932 10.344", "In 7.042 8.201 2.389", "In 8.586 2.270 2.854", "In 3.554 6.159 5.151", "In 8.401 3.405 6.512", "In 6.904 10.239 11.405", "In 5.832 3.859 3.961", "In 9.075 0.034 12.200", "Ta 9.367 5.047 10.129", "Ta 4.868 5.791 0.965", "Ta 12.035 0.512 9.778", "Ta 6.741 7.438 5.753", "Ta 4.902 10.097 4.865", "Ta 4.160 8.841 0.155", "Ta 0.445 6.267 2.889", "Ta 2.748 11.618 2.103", "Ta 10.504 6.580 0.641", "Ta 1.963 12.356 6.967", "O 0.024 5.529 4.585", "O 3.204 7.519 9.142", "O 5.078 1.956 9.832", "O 0.983 0.713 10.872", "O 5.677 2.110 12.397", "O 0.592 8.138 2.377", "O 7.607 8.695 12.569", "O 4.591 12.518 1.875", "O 6.987 12.010 12.731", "O 5.621 1.422 5.638", "O 2.100 10.205 10.255", "O 9.206 7.601 1.763", "O 3.542 5.021 12.576", "O 1.748 10.500 7.451", "O 6.260 9.457 6.172", "O 9.400 6.559 11.787", "O 6.007 11.531 4.187", "O 8.039 10.165 2.378", "O 3.805 10.205 3.216", "O 9.673 6.783 8.937", "O 3.798 11.429 5.750", "O 3.599 8.592 5.451", "O 1.660 12.594 0.795", "O 9.053 11.734 5.316", "O 4.506 4.797 2.515", "O 1.351 4.956 1.915", "O 7.500 5.828 9.988", "O 7.986 0.287 3.189", "O 3.017 4.134 5.023", "O 8.772 1.291 6.725", "O 4.525 9.642 8.316", "O 10.413 9.734 4.006", "O 4.415 2.321 3.470", "O 2.915 2.518 1.179", "O 5.612 5.848 5.061", "O 0.738 12.007 5.448", "O 6.606 12.627 7.502", "O 2.457 1.144 5.909", "O 5.540 9.565 1.220", "O 5.774 7.133 7.535", "O 6.986 8.910 9.678", "O 10.275 4.241 5.971", "O 4.720 9.582 11.231", "O 9.237 10.675 11.430", "O 11.800 11.988 3.157", "O 11.325 5.176 10.317", "O 12.733 2.893 6.287", "O 3.463 12.664 8.274", "O 6.653 3.318 7.643", "O 12.460 6.500 0.428", "O 8.073 7.378 4.323", "O 7.993 0.729 10.518", "O 2.980 10.362 0.502", "O 3.634 12.647 11.120", "O 11.362 10.806 6.503", "O 0.194 3.706 12.413", "O 12.358 1.403 0.946", "O 9.106 1.869 0.642", "O 2.406 0.256 3.322", "O 5.133 7.263 11.915", "O 2.486 3.009 10.958", "O 2.211 6.770 3.719", "O 1.383 5.897 10.515", "O 1.309 10.615 2.869", "O 5.792 8.398 4.085", "O 12.743 10.688 12.555", "O 8.561 10.707 8.028", "O 0.585 8.156 8.209", "O 11.204 1.246 4.789", "O 8.799 3.742 11.287", "O 10.152 4.785 0.718", "O 10.996 0.382 11.302", "O 10.875 7.640 5.708", "O 10.453 3.133 2.859", "O 6.113 4.764 12.342", "O 0.705 0.310 8.117", "O 4.636 5.171 9.498", "O 7.782 5.699 6.561", "O 6.673 6.444 1.353", "O 4.017 7.381 1.491", "O 11.996 2.439 9.404", "O 9.502 4.055 8.506", "O 11.273 6.405 2.647", "O 3.420 2.752 7.986", "O 10.856 9.128 9.106", "O 12.560 8.313 10.979", "O 11.824 5.900 7.604", "O 10.598 0.237 8.453", "O 7.666 3.148 4.564", "O 12.334 11.334 9.783", "O 2.234 7.925 12.480", "O 8.423 8.206 6.806", "O 0.673 2.697 3.557", "O 1.123 4.182 8.364", "O 6.753 2.982 1.997", "O 10.009 11.704 1.091", "O 6.068 11.515 9.940", "O 0.716 8.797 5.236", "O 2.307 6.487 6.815", "O 10.948 8.681 0.174"], "greatest_shear_stress_from_being_held_cubic_GPa": 0.8}, "network_in_r²SCAN": {"percent_of_atoms_by_their_number_of_bonds": {"In": {"5": 36, "6": 64}, "Ta": {"6": 90, "7": 10}, "O": {"2": 5, "3": 48, "4": 46, "5": 1}}, "bonds'_quartiles_Å": {"In–O": [2.109, 2.164, 2.246], "Ta–O": [1.943, 1.983, 2.086]}, "percent_of_linked_polyhedra_that_share": {"a corner": 66, "an edge": 33, "a face": 1}, "radius_of_a_cell's_widest_void_to_the_nuclei_Å": 2.7, "Bragg_strength": 0.17, "percent_of_crystal-like_atoms": 3, "mean_Bader_charges_e": {"In": 1.95, "Ta": 3.0, "O": -1.28}}, "edge_states_in_HSE06": {"highest_filled": {"atoms_that_it_is_spread_over": 5, "percent_on": {"In": 6, "Ta": 0, "O": 94}}, "lowest_empty": {"atoms_that_it_is_spread_over": 136, "percent_on": {"In": 43, "Ta": 2, "O": 55}}}, "warnings_on_these_values": ["permittivities: soft_polar_mode", "DD-PBE0's ε∞: coarse_field_mesh"], "values": {"gap, in eV": {"r²SCAN": 1.57, "TASK": 2.46, "HSE06": 2.53, "HISS": 3.42, "DD-PBE0": 3.17, "DD-RSH-CAM": 3.87}, "valence edge against a reference at the O atoms, in eV": {"r²SCAN": -10.26, "TASK": -10.76, "HSE06": -10.95, "HISS": -11.96, "DD-PBE0": -11.32, "DD-RSH-CAM": -12.04}, "conduction edge against a reference at the O atoms, in eV": {"r²SCAN": -8.68, "TASK": -8.3, "HSE06": -8.43, "HISS": -8.54, "DD-PBE0": -8.15, "DD-RSH-CAM": -8.17}, "electron's effective mass, in m₀": {"r²SCAN": 0.281, "TASK": 0.331, "HSE06": 0.293}, "optical permittivity ε∞": {"r²SCAN": 4.52, "DD-PBE0": 4.13}, "ions' part of the static permittivity": {"r²SCAN": 16.3}, "density, in g/cm³": {"r²SCAN": 7.27}, "mean In–O bond, in Å": {"r²SCAN": 2.187}, "mean Ta–O bond, in Å": {"r²SCAN": 2.026}, "mean number of bonds of In": {"r²SCAN": 5.64}, "mean number of bonds of Ta": {"r²SCAN": 6.1}, "mean number of bonds of O": {"r²SCAN": 3.43}}, "ageing_in_r²SCAN": {"trials": 709, "distinct_lower_forms_found,_summed_over_their_rounds": 3, "lower_forms_taken": 1, "each_cell's_fall_in_energy_eV": [0.44], "like_trials_afterwards_at_random_sites": 24, "falls_of_over_0.04_eV_in_those": []}, "note_on_the_runs": "A run of the ageing, or of its test, holds up to about 50 relaxations, of which only the longest gives the steps and atoms below. A figure in a warning there is one run's.", "run_times": ["anneals by molecular dynamics, and relaxations with a learned potential, and not DFT, 3 runs (160 atoms): 112 to 767 s each on one shared H100.", "r²SCAN relaxation of the atoms and the volume, in our DFT code, 2 runs (160 atoms): 45 to 73 s each on 16 vCPUs (AMD EPYC, Intel Xeon).", "rough r²SCAN relaxations that age the cell, in our DFT code, 237 runs (159 to 161 atoms): 184 to 2,304 s each on 8 vCPUs (AMD EPYC, Intel Xeon).", "r²SCAN relaxations of the ageing's lower forms, in our DFT code (160 atoms): 79 s on 16 vCPUs (Intel Xeon).", "permittivities by perturbation theory, in r²SCAN and then DD-PBE0, in our DFT code (160 atoms): 92 s on one H100.", "single points in r²SCAN, TASK, HSE06, HISS, DD-PBE0, DD-RSH-CAM, with the search for lower states, in our DFT code (160 atoms): 339 s on one H100.", "effective masses by perturbation theory, in r²SCAN, TASK and HSE06, in our DFT code (160 atoms): 31 s on one H100.", "r²SCAN relaxations that test the cell's ageing, in our DFT code (161 atoms): 2,484 s on 16 vCPUs (AMD EPYC)."]}